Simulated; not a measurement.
{"material": "P6/mmm ThNi₂(10-10) on P4₂/nmc Zn₃P₂(100)", "family": "metals on semiconductors and insulators", "design": {"substrate": "Zn3P2", "film": "ThNi2", "fit": 1}, "method": "One abrupt interface between two stoichiometric slabs in vacuum, at 0 K, with the film strained to the substrate. Indices are on the axes of each space group's standard setting. Each crystal was relaxed beforehand in r²SCAN+rVV10 in VASP. The learned potential PET-MAD ranked its faces and endings, and with D3 chose the arrangement, and but for magnetic metals and some other magnets set the film's thinning and inner displacements and each slab's far face, which DFT holds as they are. r²SCAN+rVV10 in our DFT code (PAW, 480 eV, dipole correction) relaxed up to 6 Å on each side of the interface, and the same atoms of each slab alone, for up to three pairs of endings. The values are those of the pair with the highest work of separation less the cost of its two cuts, which is the potential's less what the bare slabs gain in DFT. Band edges are those of the unstrained bulk crystals in HSE06, plus any spin–orbit shift from r²SCAN in VASP, lined up by the atoms' potentials in each slab's middle, and followed to the interface along any field there.", "check_against_measurements": {"summary": "The barriers were compared with published measurements on 249 pairs, whatever face was measured and with a pair's two barriers related by its measured gap, and were 0.45 eV off for electrons and 0.53 for holes (root mean square), with the largest misses on wide gaps. Their differences between two substrates under one metal beat predicting none, though for electrons only narrowly without the gaps of over 5 eV, but those between two metals on one substrate didn't: they were 0.44 eV off against 0.38, though 70% of those measured at 0.2 eV or more had the right sign. The works were compared with those of 62 pairs, mostly from liquid drops on ceramics or glass and then raised by 28% (the median by which the solid metals' calculated surface energies exceed their liquids' measured surface tensions), and were 0.76 J/m² too high on average, most of all on nitrides, SiC and diamond, and their differences were worse than predicting none (1.04 against 0.54 J/m²). The dipole is unchecked. Where two metals' barriers were calculated to differ by 0.65 eV or more, the measured difference was typically a third of that, so a ranking of metals is the calculation's, and may not hold in real contacts. The 25 electron barriers that were calculated at 0.6 eV or less, with 1.5 eV or more for holes, were 0.5 eV too low on average. About a fifth of the library was added after this comparison: most of its magnets, ordered alloys and semimetals, every crystal of over 24 atoms, and those with Pr, Nd or a noble gas. Eleven electron barriers with those metals, seven of them Cr's, were then 0.77 eV off, or 0.43 without Cr on BN, which was 2.2 eV too low. Three more were stopped unfinished.", "properties": {"electron barrier": {"bar": "missed, with an error in a change of substrate of 0.63 eV, against a bar of 0.40 and 1.31 for predicting no change", "least_change_taken_as_resolved": "0.65 eV"}, "hole barrier": {"bar": "missed, with an error in a change of substrate of 0.80 eV, against a bar of 0.40 and 1.71 for predicting no change", "least_change_taken_as_resolved": "0.8 eV"}}, "failed": {"a barrier's change between two metals on one substrate": "an error of 0.44 eV, against a bar of 0.40 and 0.38 for predicting no change", "work of separation": "an error in a change of 1.04 J/m², against a bar of 0.45 and 0.54 for predicting no change"}}, "known_limit": "Against measurements of liquid metals on crystals with a gap, this method's works of separation did worse than predicting no change. They are those of ideal, clean faces, and can be many times the measured ones, above all on diamond, SiC and nitrides.", "warnings": ["Only those faces of Zn₃P₂ that have small cells were tried, so it may have one of lower energy.", "Nothing tests how far the two crystals would react in time, or whether this interface could be grown. Other faces, endings or oxygen contents can give very different values."], "caution": "Some of these results are doubtful; see the notes after them.", "substrate": {"formula": "Zn3P2", "space_group": "P4_2/nmc", "lattice_lengths_A": [7.996, 7.996, 11.306], "face": "(100)", "cells_in_the_ending": 1, "outer_planes_before_relaxing": "Zn₃P₂, Zn₆P₄ at 2.0 Å (the cut goes through a plane of Zn₆P₄, and leaves it partly filled, with Zn₃P₂)", "on_the_relaxed_bare_face": "each element's outermost atom lies at a depth of 0.0 Å for P and 0.2 Å for Zn", "hse06_gap_eV": 1.17, "r2scan_rvv10_gap_without_spin_orbit_coupling_eV": 0.67, "spin_orbit_coupling_included": true, "bare_ionisation_energy_eV": 5.37, "bare_electron_affinity_eV": 4.2}, "film": {"formula": "ThNi2", "space_group": "P6/mmm", "lattice_lengths_A": [4.066, 4.066, 3.759], "face": "(10-10)", "cells_in_the_ending": 1, "outer_planes_before_relaxing": "Ni, Ni at 1.2 Å, Th at 2.3 Å", "on_the_relaxed_bare_face": "each element's outermost atom lies at a depth of 0.0 Å for Ni and 1.6 Å for Th", "note": "The lattice lengths are the unstrained crystal's, and the bare levels the strained film's.", "bare_work_function_eV": 4.79}, "fit": "6 cells of ThNi₂(10-10) on 1 of Zn₃P₂(100), with [1-210] along [010], in 90.4 Å² and 192 atoms; the film is strained by +0.3% and −1.7% in the plane and +1.6% along its normal", "values": {"electron_barrier_eV": 0.92, "hole_barrier_eV": 0.25, "work_of_separation_J_per_m2": 3.35, "shortest_distance_across_A": 2.13, "interface_dipole_eV": -0.34}, "standard_errors": {"work_of_separation_J_per_m2": 0.02, "electron_barrier_eV": 0.31, "hole_barrier_eV": 0.31, "interface_dipole_eV": 0.41, "shortest_distance_across_A": 0.01}, "definitions": {"electron_barrier_eV": "The substrate's conduction edge less the Fermi level.", "hole_barrier_eV": "The Fermi level less the substrate's valence edge.", "work_of_separation_J_per_m2": "The energy to part the interface into two relaxed slabs, with the film still strained.", "shortest_distance_across_A": "The shortest distance between an atom of the substrate and one of the film.", "interface_dipole_eV": "How far joining raises the film's levels against the substrate's, from where a common vacuum level puts them.", "standard_errors": "Rough allowances for tied endings, a field in a slab, charge in r²SCAN's bands or a semimetal's gap on the k-mesh. They aren't statistical, and leave out the method's own error."}, "search": ["the learned potential PET-MAD, with D3's dispersion, relaxed 72 placings of 9 pairs of endings, and has a work of separation of 3.10 J/m² for this one", "Zn₃P₂ ends, before relaxing and in one cell of its face, in Zn₃P₂, Zn₆P₄ at 2.0 Å (the cut goes through a plane of Zn₆P₄, and leaves it partly filled, with Zn₃P₂)", "ThNi₂ ends, before relaxing and in one cell of its face, in Ni, Ni at 1.2 Å, Th at 2.3 Å"], "other_endings": ["in the same DFT with Zn₃P₂ ending in Zn₄P₄, Zn₂ at 0.5 Å, Zn₆P₄ at 2.3 Å, which ranks 0.00 J/m² behind: electron barrier 0.59 eV, hole barrier 0.59 eV, dipole −0.10 eV and work of separation 3.38 J/m², with a bare ionisation energy of 5.47 eV for Zn₃P₂ and Ni–P nearest across (its joined cell's furthest atom, of Zn, moved 2.09 Å; less sure, for a rearranged joined cell, a rearranged bare slab and the start of a reaction or of mixing)", "in the same DFT with Zn₃P₂ ending in Zn₆P₄, Zn₄P₄ at 1.9 Å, Zn₂ at 2.3 Å, which ranks 0.04 J/m² behind: electron barrier 0.44 eV, hole barrier 0.73 eV, dipole +0.38 eV and work of separation 3.34 J/m², with a bare ionisation energy of 5.14 eV for Zn₃P₂ and Ni–P nearest across (its joined cell's furthest atom, of Zn, moved 2.33 Å; less sure, for a rearranged joined cell, a rearranged bare slab and the start of a reaction or of mixing)", "another pair of endings ties with the first, in this ranking or in the potential's alone, so its values could have come first"], "bonding": "shortest distance across 2.13 Å (Ni–P, the film's atom first); contacts within 1.17 times their covalent radii and 0.7 Å of both atoms' shortest: Ni–P 18.8 per nm² at 2.13–2.34 Å, Ni–Zn 37.6 per nm² at 2.38–2.73 Å", "structure": {"cell_A": [[7.996, 0.0, 0.0], [0.0, 11.306, 0.0], [0.0, 0.0, 50.4]], "symbols": "P P Zn Zn Zn Zn Zn Zn Zn Zn Zn P P P P Zn Zn P P Zn Zn P P Zn Zn Zn Zn Zn Zn Zn Zn P P P P Zn Zn P P Zn Zn P P Zn Zn Zn Zn Zn Zn Zn Zn P P P P Zn Zn P P Zn Zn P P Zn Zn Zn Zn Zn Zn Zn Zn P P P P Zn Zn P P Zn Zn P P Zn Zn Zn Zn Zn Zn Zn Zn P P P P Zn Zn P P Zn Zn P P Zn Zn Zn Zn Zn Zn Zn Zn P P P P Zn Zn Zn P P Th Ni Ni Th Ni Ni Th Ni Ni Th Ni Ni Th Ni Ni Th Ni Ni Th Ni Ni Th Ni Ni Th Ni Ni Th Ni Ni Th Ni Ni Th Ni Ni Th Ni Ni Th Ni Ni Th Ni Ni Th Ni Ni Th Ni Ni Th Ni Ni Th Ni Ni Th Ni Ni Th Ni Ni Th Ni Ni Th Ni Ni Th Ni Ni", "substrate_atoms": 120, "positions_from_the_learned_potential_A": [[1.87, 5.68, 6.93], [6.14, 5.69, 6.93], [0.0, 4.27, 7.06], [0.01, 6.92, 7.61], [4.0, 6.51, 7.24], [1.94, 1.69, 9.29], [6.05, 1.69, 9.29], [5.89, 9.41, 9.4], [2.12, 9.42, 9.41], [5.59, 4.65, 8.93], [2.42, 4.66, 8.93], [4.0, 2.76, 8.81], [4.0, 8.33, 8.82], [0.01, 8.65, 9.08], [8.0, 2.75, 8.81], [4.0, 6.84, 10.66], [0.0, 6.97, 10.75], [2.05, 0.01, 10.93], [5.97, 0.01, 10.93], [4.01, 1.81, 10.97], [0.01, 3.93, 10.9], [1.96, 5.62, 11.06], [6.04, 5.62, 11.06], [4.01, 10.14, 11.46], [0.01, 10.1, 11.27], [2.26, 4.35, 13.0], [5.74, 4.35, 13.0], [6.02, 7.31, 13.0], [1.97, 7.31, 13.0], [6.26, 1.21, 13.0], [1.74, 1.21, 13.0], [0.0, 2.79, 13.0], [0.0, 8.52, 13.0], [4.0, 8.43, 13.0], [4.0, 2.77, 13.0], [0.0, 10.1, 14.74], [4.0, 10.0, 14.74], [1.97, 5.65, 14.97], [6.03, 5.65, 14.97], [0.0, 4.0, 14.98], [4.0, 1.66, 15.03], [2.03, 0.0, 15.03], [5.97, 0.0, 15.03], [0.0, 6.96, 15.26], [4.0, 6.86, 15.27], [1.74, 1.31, 17.0], [6.26, 1.31, 17.0], [5.97, 9.65, 17.0], [2.02, 9.65, 17.0], [5.74, 4.45, 17.0], [2.26, 4.45, 17.0], [4.0, 2.86, 17.0], [4.0, 8.44, 17.0], [0.0, 8.53, 17.0], [0.0, 2.88, 17.0], [4.0, 6.86, 18.74], [0.0, 6.96, 18.74], [2.03, 0.0, 18.97], [5.97, 0.0, 18.97], [4.0, 1.66, 18.98], [0.0, 4.0, 19.03], [1.97, 5.65, 19.03], [6.03, 5.65, 19.03], [4.0, 10.0, 19.26], [0.0, 10.1, 19.26], [2.26, 4.35, 21.0], [5.74, 4.35, 21.0], [6.02, 7.31, 21.0], [1.97, 7.31, 21.0], [6.26, 1.21, 21.0], [1.74, 1.21, 21.0], [0.0, 2.79, 21.0], [0.0, 8.52, 21.0], [4.0, 8.43, 21.0], [4.0, 2.77, 21.0], [0.0, 10.1, 22.74], [4.0, 10.0, 22.74], [1.97, 5.65, 22.97], [6.03, 5.65, 22.97], [0.0, 4.0, 22.97], [4.0, 1.66, 23.03], [2.03, 0.0, 23.03], [5.97, 0.0, 23.03], [0.0, 6.96, 23.26], [4.0, 6.86, 23.26], [1.74, 1.31, 25.0], [6.26, 1.31, 25.0], [5.97, 9.65, 25.0], [2.02, 9.65, 25.0], [5.74, 4.45, 25.0], [2.26, 4.45, 25.0], [4.0, 2.86, 25.0], [4.0, 8.44, 25.0], [0.0, 8.53, 25.0], [0.0, 2.88, 25.0], [4.05, 6.77, 26.71], [7.92, 6.96, 26.68], [2.03, 0.06, 26.98], [5.92, 0.15, 26.98], [3.99, 1.9, 27.1], [0.12, 3.96, 27.1], [1.91, 5.7, 26.93], [6.07, 5.56, 26.96], [4.02, 10.14, 27.34], [7.95, 10.73, 27.99], [1.98, 5.63, 29.23], [5.92, 4.67, 29.1], [6.06, 7.23, 30.32], [2.07, 8.38, 28.87], [6.05, 1.46, 28.98], [1.99, 1.43, 28.93], [7.92, 2.96, 29.33], [7.77, 8.4, 28.59], [4.38, 8.22, 28.64], [4.05, 2.83, 29.39], [7.93, 9.69, 30.53], [4.14, 9.67, 30.47], [1.92, 3.49, 30.65], [2.04, 11.08, 30.94], [6.03, 11.22, 30.98], [2.07, 3.57, 43.47], [0.07, 5.45, 42.83], [2.07, 5.46, 41.41], [0.07, 3.57, 40.15], [6.07, 5.45, 39.05], [0.07, 5.45, 37.83], [2.07, 3.57, 36.66], [0.06, 5.44, 35.47], [2.05, 5.4, 34.15], [7.99, 3.61, 33.04], [5.9, 5.31, 31.77], [7.9, 4.89, 30.51], [6.07, 3.57, 43.47], [4.07, 5.45, 42.83], [6.07, 5.46, 41.41], [4.06, 3.57, 40.15], [2.07, 5.45, 39.05], [4.07, 5.45, 37.83], [6.06, 3.57, 36.66], [4.03, 5.42, 35.47], [6.04, 5.41, 34.19], [4.0, 3.57, 32.99], [1.97, 5.78, 31.7], [3.96, 4.79, 30.44], [2.07, 7.34, 43.47], [0.07, 9.21, 42.83], [2.07, 9.22, 41.41], [0.07, 7.34, 40.15], [6.07, 9.22, 39.05], [0.07, 9.22, 37.83], [2.07, 7.34, 36.66], [0.16, 9.2, 35.5], [2.06, 9.15, 34.11], [7.99, 7.3, 33.11], [6.03, 9.28, 32.06], [0.51, 7.28, 30.42], [6.07, 7.34, 43.47], [4.07, 9.21, 42.83], [6.07, 9.22, 41.41], [4.06, 7.34, 40.15], [2.07, 9.22, 39.05], [4.07, 9.22, 37.83], [6.06, 7.34, 36.66], [3.98, 9.18, 35.5], [6.07, 9.15, 34.41], [4.07, 7.28, 33.13], [2.04, 8.98, 31.64], [3.53, 7.21, 30.46], [2.07, 11.11, 43.47], [0.07, 1.68, 42.83], [2.07, 1.69, 41.41], [0.07, 11.1, 40.15], [6.07, 1.68, 39.05], [0.07, 1.68, 37.83], [2.07, 11.11, 36.66], [0.02, 1.73, 35.51], [2.06, 1.77, 34.41], [0.04, 11.13, 33.3], [6.04, 1.86, 31.91], [0.06, 0.92, 30.41], [6.07, 11.11, 43.47], [4.07, 1.68, 42.83], [6.07, 1.69, 41.41], [4.06, 11.1, 40.15], [2.07, 1.68, 39.05], [4.07, 1.68, 37.83], [6.06, 11.11, 36.66], [4.09, 1.72, 35.51], [6.05, 1.78, 34.26], [4.04, 11.1, 33.32], [2.0, 1.59, 32.1], [4.02, 0.91, 30.55]], "relaxed_positions_A": [[1.87, 5.68, 6.93], [6.14, 5.69, 6.93], [0.0, 4.27, 7.06], [0.01, 6.92, 7.61], [4.0, 6.51, 7.24], [1.94, 1.69, 9.29], [6.05, 1.69, 9.29], [5.89, 9.41, 9.4], [2.12, 9.42, 9.41], [5.59, 4.65, 8.93], [2.42, 4.66, 8.93], [4.0, 2.76, 8.81], [4.0, 8.33, 8.82], [0.01, 8.65, 9.08], [8.0, 2.75, 8.81], [4.0, 6.84, 10.66], [0.0, 6.97, 10.75], [2.05, 0.01, 10.93], [5.97, 0.01, 10.93], [4.01, 1.81, 10.97], [0.01, 3.93, 10.9], [1.96, 5.62, 11.06], [6.04, 5.62, 11.06], [4.01, 10.14, 11.46], [0.01, 10.1, 11.27], [2.26, 4.35, 13.0], [5.74, 4.35, 13.0], [6.02, 7.31, 13.0], [1.97, 7.31, 13.0], [6.26, 1.21, 13.0], [1.74, 1.21, 13.0], [0.0, 2.79, 13.0], [0.0, 8.52, 13.0], [4.0, 8.43, 13.0], [4.0, 2.77, 13.0], [0.0, 10.1, 14.74], [4.0, 10.0, 14.74], [1.97, 5.65, 14.97], [6.03, 5.65, 14.97], [0.0, 4.0, 14.98], [4.0, 1.66, 15.03], [2.03, 0.0, 15.03], [5.97, 0.0, 15.03], [0.0, 6.96, 15.26], [4.0, 6.86, 15.27], [1.74, 1.31, 17.0], [6.26, 1.31, 17.0], [5.97, 9.65, 17.0], [2.02, 9.65, 17.0], [5.74, 4.45, 17.0], [2.26, 4.45, 17.0], [4.0, 2.86, 17.0], [4.0, 8.44, 17.0], [0.0, 8.53, 17.0], [0.0, 2.88, 17.0], [4.0, 6.86, 18.74], [0.0, 6.96, 18.74], [2.03, 0.0, 18.97], [5.97, 0.0, 18.97], [4.0, 1.66, 18.98], [0.0, 4.0, 19.03], [1.97, 5.65, 19.03], [6.03, 5.65, 19.03], [4.0, 10.0, 19.26], [0.0, 10.1, 19.26], [2.26, 4.35, 21.0], [5.74, 4.35, 21.0], [6.02, 7.31, 21.0], [1.97, 7.31, 21.0], [6.26, 1.21, 21.0], [1.74, 1.21, 21.0], [0.0, 2.79, 21.0], [0.0, 8.52, 21.0], [4.0, 8.43, 21.0], [4.0, 2.77, 21.0], [0.0, 10.1, 22.74], [4.0, 10.0, 22.74], [1.97, 5.65, 22.97], [6.03, 5.65, 22.97], [0.0, 4.0, 22.97], [4.0, 1.66, 23.03], [2.03, 0.0, 23.03], [5.97, 0.0, 23.03], [0.0, 6.96, 23.26], [4.0, 6.86, 23.26], [1.74, 1.31, 25.0], [6.26, 1.31, 25.0], [5.97, 9.65, 25.0], [2.02, 9.65, 25.0], [5.74, 4.45, 25.0], [2.26, 4.45, 25.0], [4.0, 2.86, 25.0], [4.0, 8.44, 25.0], [0.0, 8.53, 25.0], [0.0, 2.88, 25.0], [3.99, 6.87, 26.83], [7.99, 7.02, 26.8], [2.02, -0.02, 26.94], [5.94, -0.02, 27.04], [4.27, 1.82, 27.01], [0.01, 4.05, 27.02], [1.92, 5.69, 26.96], [6.06, 5.71, 26.95], [3.97, 9.96, 27.15], [8.01, 10.07, 27.16], [2.02, 5.43, 29.24], [5.96, 5.18, 29.19], [6.0, 8.29, 30.32], [2.0, 7.97, 30.23], [6.1, 0.38, 29.39], [1.81, 1.23, 28.84], [7.83, 2.79, 29.07], [8.02, 8.39, 28.9], [3.97, 8.3, 28.87], [4.03, 2.59, 29.18], [8.1, 10.07, 30.49], [4.0, 9.99, 30.47], [1.96, 3.2, 30.56], [2.08, 11.5, 31.08], [6.11, 12.73, 32.01], [2.08, 3.63, 43.55], [0.08, 5.51, 42.91], [2.08, 5.52, 41.5], [0.07, 3.63, 40.23], [6.07, 5.51, 39.13], [0.08, 5.51, 37.92], [2.07, 3.63, 36.74], [0.05, 5.59, 35.52], [2.06, 5.66, 34.17], [8.04, 3.75, 33.12], [5.97, 5.6, 31.58], [7.91, 4.42, 30.53], [6.08, 3.63, 43.55], [4.08, 5.51, 42.91], [6.08, 5.52, 41.5], [4.07, 3.63, 40.23], [2.08, 5.51, 39.13], [4.08, 5.51, 37.92], [6.07, 3.63, 36.74], [4.06, 5.56, 35.52], [6.04, 5.57, 34.15], [4.08, 3.74, 33.04], [1.99, 5.61, 31.62], [4.02, 4.38, 30.39], [2.08, 7.4, 43.55], [0.08, 9.27, 42.91], [2.08, 9.28, 41.5], [0.07, 7.39, 40.23], [6.07, 9.28, 39.13], [0.08, 9.28, 37.92], [2.07, 7.4, 36.74], [-0.12, 9.14, 35.52], [2.06, 9.04, 34.46], [8.02, 7.4, 32.89], [6.03, 10.52, 31.65], [-0.11, 6.68, 30.26], [6.08, 7.4, 43.55], [4.08, 9.27, 42.91], [6.08, 9.28, 41.5], [4.07, 7.39, 40.23], [2.08, 9.28, 39.13], [4.08, 9.28, 37.92], [6.07, 7.4, 36.74], [4.25, 9.14, 35.53], [6.07, 9.21, 33.85], [4.03, 7.41, 32.94], [2.03, 9.54, 32.1], [4.1, 6.67, 30.35], [2.08, 11.17, 43.55], [0.08, 1.74, 42.91], [2.08, 1.75, 41.5], [0.07, 11.16, 40.23], [6.07, 1.74, 39.13], [0.08, 1.74, 37.92], [2.07, 11.16, 36.74], [-0.09, 1.82, 35.61], [2.08, 1.89, 34.73], [0.15, 11.15, 33.52], [5.98, 2.81, 30.31], [0.08, 1.32, 30.75], [6.08, 11.17, 43.55], [4.08, 1.74, 42.91], [6.08, 1.75, 41.5], [4.07, 11.16, 40.23], [2.08, 1.74, 39.13], [4.08, 1.74, 37.92], [6.07, 11.16, 36.74], [4.25, 1.84, 35.6], [6.07, 1.89, 34.14], [4.01, 11.13, 33.54], [2.08, 1.8, 32.48], [4.15, 1.13, 30.84]], "largest_force_eV_per_A": 0.028}, "notes_on_the_results": {"warnings": ["Zn₃P₂'s bare levels, and so the dipole, are those of its partly filled plane, and may be far from a real surface's. So may the line-up, where the crystals hardly bond.", "The Fermi level has reached r²SCAN's own valence band, whose carriers hold it back, so the barriers are less sure. The edges are read just behind the relaxed atoms.", "The joined cell has rearranged, moving an atom of Zn in Zn₃P₂ by 2.6 Å and an atom of Ni in ThNi₂ by 2.7 Å, and another search could end elsewhere.", "The crystals have begun to react or mix, and the values include that. These atoms have lost at least half of their shortest bonds to their own crystal, and are bonded to the other: 2 Zn of Zn₃P₂ (from P to Ni), 1 P of Zn₃P₂ (from Zn to Ni) and 1 Ni of ThNi₂ (from Ni to P).", "Alone, the slab of ThNi₂ has rearranged, moving an atom of Ni by 2.5 Å. Its bare levels are that slab's, and the work is measured against it."]}, "run_times": ["structure search with the learned potential PET-MAD and D3 (192 atoms): 572 s on 16 vCPUs (Intel Xeon).", "r²SCAN+rVV10 potentials and edges of a bulk crystal in our DFT code (40 atoms): 21 s on 16 vCPUs (AMD EPYC).", "HSE06 band edges of a bulk crystal in our DFT code (40 atoms): 12 s on 60 vCPUs (AMD EPYC).", "r²SCAN+rVV10 relaxation of a slab in our DFT code, 7 runs (72 to 192 atoms): 109 to 2,542 s each on 16 vCPUs (AMD EPYC).", "r²SCAN+rVV10 single point of a slab in our DFT code, 3 runs (192 atoms): 363 to 672 s each on 60 vCPUs (AMD EPYC, Intel Xeon).", "r²SCAN+rVV10 single point of a slab in our DFT code, 4 runs (72 to 120 atoms): 165 to 235 s each on 16 vCPUs (AMD EPYC)."]}